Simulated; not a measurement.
{"formula": "Mg3Ni2Si3", "space_group": "Cmcm", "property": "Bader charges", "method": {"name": "r²SCAN, with Bader's analysis of the density", "program": "our DFT code", "known_error": "In our tests on over 100 crystals, our DFT code's and VASP's mean charges of an element differed by 0.01 e in the median, and by about 0.3 e at most, in perchlorates, where our DFT code's match a calculation with all the electrons."}, "notes": ["Sites are numbered by element in the order of the structure's list, and are given only where an element's atoms differ by 0.05 e or more.", "A Bader charge is not an oxidation state: in a salt it's usually smaller, and in an alloy it also counts how the atoms share the space.", "Our own script averages the atoms' charges, and gives any maximum of the density on a bond between two like atoms of a non-metal or metalloid to those atoms.", "Electrons between the atoms, as in an electride, count as an atom's unless the density has a maximum there."], "structure": {"cell": {"a": 3.969, "b": 9.447, "c": 12.873}, "sites": [["Mg", "4c", 0, 0.1312, 0.25], ["Mg", "8f", 0, 0.4208, 0.1158], ["Ni", "8f", 0, 0.2893, 0.5953], ["Si", "4c", 0, 0.835, 0.25], ["Si", "8f", 0, 0.1205, 0.0362]], "relaxed_in": "r²SCAN", "starting_structure": "a guess, made by putting other elements into a known structure and scaling its cell"}, "values": {"mean_charges_e": {"Mg": 1.61, "Ni": -1.1, "Si": -0.88}, "charges_of_unlike_sites_e": {"Si1": -1.63, "Si2": -0.51}, "mean_basin_volumes_Å3": {"Mg": 5.9, "Ni": 18.0, "Si": 22.3}}, "ground_state": {"method": "r²SCAN", "program": "our DFT code", "energy_above_hull_meV_per_atom": 18, "magnetic_order": "none"}, "run_times": {"this_property": ["Our DFT code, r²SCAN single point with Bader charges (16 atoms, 480 k-points): 23 s on 16 vCPUs (AMD EPYC)."]}}